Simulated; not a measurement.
{"formula": "YTi2Al20", "space_group": "Fd-3m", "property": "core-level binding energy in X-ray photoemission", "of": {"line": "Al 2p3/2"}, "method": {"name": "HSE06 without the valence electrons' spin–orbit coupling, with a core electron lifted to the Fermi level on one atom in a supercell of 46 atoms, and the valence electrons relaxed (ΔSCF)", "program": "dft", "known_error": "In our tests without moments, this calculation in HSE06 missed 25 measured lines of B to Ti by 0.45 eV on average, mostly on the low side."}, "notes": ["The sites of Al are numbered as the structure lists them, and a value without a site is the mean over its atoms.", "The energies are the calculation's own, with no measured line to set their scale. In the supercell, the DFT code's search for a lower state of the electrons was off. Satellites, vibrations and surfaces are left out."], "values": {"binding_energy_from_the_fermi_level_eV": 72.8, "binding_energy_from_the_fermi_level_by_site_eV": {"Al1": 73.15, "Al2": 72.68, "Al3": 72.8}, "counted_from": "the Fermi level"}, "structure": {"origin_choice": 2, "cell": {"a": 14.566}, "sites": [["Y", "8a", 0.125, 0.125, 0.125], ["Ti", "16d", 0.5, 0.5, 0.5], ["Al", "16c", 0, 0, 0], ["Al", "48f", 0.4864, 0.125, 0.125], ["Al", "96g", 0.0595, 0.0595, 0.3249]], "relaxed_in": "r²SCAN", "starting_structure": "a guess, made by putting other elements into another crystal's structure, and relaxing or resizing it with learned potentials"}, "ground_state": {"method": "r²SCAN", "program": "dft", "energy_above_hull_meV_per_atom": 2, "magnetic_order": "none"}, "notes_on_the_results": {"notes": ["The same calculation in plain r²SCAN gives a mean of 74.31 eV. Part of that difference is the core's own, and alike in all of the element's crystals."]}, "run_times": {"this_property": ["HSE06 single point (46 atoms, 3×3×3 k-mesh): 35 s on 16 vCPUs (AMD EPYC).", "HSE06 ΔSCF core-level binding energy from a ground state and a spin-polarised core-hole run, 3 runs (46 atoms, 3×3×3 k-mesh): 4.7 to 15 min each on 32 vCPUs, summing to 30 min.", "r²SCAN single point (46 atoms, 3×3×3 k-mesh): 13 s on 4 vCPUs (AMD EPYC).", "r²SCAN ΔSCF core-level binding energy from a ground state and a spin-polarised core-hole run, 3 runs (46 atoms, 3×3×3 k-mesh): 25 to 63 s each on 16 vCPUs (AMD EPYC), summing to 2.2 min.", "Together these used 17 vCPU-hours."]}}